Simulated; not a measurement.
{"material": "R-3c Al₂O₃(0001) on F-43m CdS(111)A", "family": "junctions of semiconductors and insulators", "design": {"substrate": "CdS F-43m", "film": "Al2O3", "fit": 1}, "method": "One abrupt interface between two stoichiometric slabs in vacuum, at 0 K, with the film strained to the substrate. Indices are on the axes of each space group's standard setting. Each crystal was relaxed beforehand in r²SCAN+rVV10 in VASP. The learned potential PET-MAD ranked its faces and endings, and with D3 chose the arrangement, and but for magnetic metals and some other magnets set the film's thinning and inner displacements and each slab's far face, which DFT holds as they are. r²SCAN+rVV10 in our DFT code (PAW, 480 eV, dipole correction) relaxed up to 6 Å on each side of the interface, and the same atoms of each slab alone, for up to three pairs of endings. The values are those of the pair with the highest work of separation less the cost of its two cuts, which is the potential's less what the bare slabs gain in DFT. Band edges are those of the unstrained bulk crystals in HSE06, plus any spin–orbit shift from r²SCAN in VASP, lined up by the atoms' potentials in each slab's middle, and followed to the interface along any field there.", "check_against_measurements": {"summary": "The valence offsets were compared with published measurements on 103 pairs, whatever face was measured, and the conduction offsets on 40, many of them derived from measured gaps. They were 0.91 and 0.93 eV off (root mean square). Half of the valence offsets were within 0.38 eV, but 19 missed by over 1 eV, and the worst by 3.9 eV. Sorted afterwards, those with a face that is said to be made neutral by a partly filled plane, or with a warning of a field, did no better than predicting no change, and those with a gap of over 6 eV were about 1.2 eV off. The work and the dipole are unchecked. About a fifth of the library was added after this comparison: most of its magnets, ordered alloys and semimetals, every crystal of over 24 atoms, and those with Pr, Nd or a noble gas.", "properties": {"valence offset": {"bar": "missed, with a mean error in a change of 0.92 eV, against a bar of 0.35 and 1.76 for predicting no change", "least_change_taken_as_resolved": "0.95 eV"}, "conduction offset": {"bar": "missed, with a mean error in a change of 0.70 eV, against a bar of 0.35 and 1.42 for predicting no change", "least_change_taken_as_resolved": "0.95 eV"}}}, "known_limit": "Our DFT code often warns that a k-mesh, which is shifted off Γ, lacks the crystal's symmetry. For 107 bulk crystals with that warning, the HSE06 gaps were within 0.1 eV of VASP's. Its effect on the slabs is untested.", "warnings": ["Nothing tests how far the two crystals would react in time, or whether this interface could be grown. Other faces, endings or oxygen contents can give very different values."], "caution": "Some of these results are doubtful; see the notes after them.", "substrate": {"formula": "CdS", "space_group": "F-43m", "lattice_lengths_A": [5.862, 5.862, 5.862], "face": "(111)A", "cells_in_the_ending": 4, "outer_planes_before_relaxing": "Cd₃, S₄ at 0.8 Å", "on_the_relaxed_bare_face": "each element's outermost atom lies at a depth of 0.0 Å for Cd and 0.1 Å for S", "hse06_gap_eV": 2.11, "r2scan_rvv10_gap_without_spin_orbit_coupling_eV": 1.5, "spin_orbit_coupling_included": true, "bare_ionisation_energy_eV": 5.9, "bare_electron_affinity_eV": 3.79}, "film": {"formula": "Al2O3", "space_group": "R-3c", "lattice_lengths_A": [4.749, 4.749, 12.952], "face": "(0001)", "cells_in_the_ending": 1, "outer_planes_before_relaxing": "Al, O₃ at 0.8 Å, Al at 1.7 Å, Al at 2.2 Å", "on_the_relaxed_bare_face": "each element's outermost atom lies at a depth of 0.0 Å for Al and 0.1 Å for O", "note": "The lattice lengths are the unstrained crystal's, and the bare levels the strained film's.", "hse06_gap_eV": 8.2, "r2scan_rvv10_gap_without_spin_orbit_coupling_eV": 7.18, "spin_orbit_coupling_included": false, "bare_ionisation_energy_eV": 7.75, "bare_electron_affinity_eV": -0.45}, "fit": "3 cells of Al₂O₃(0001) on 4 of CdS(111)A, with [1-100] along [10-1], in 59.5 Å² and 176 atoms; the film is strained by +0.8% and +0.8% in the plane and −0.3% along its normal", "values": {"valence_offset_eV": -1.37, "conduction_offset_eV": 4.71, "work_of_separation_J_per_m2": 1.05, "shortest_distance_across_A": 2.33, "interface_dipole_eV": 0.47, "alignment": "straddling (type I), with the lower conduction edge in CdS and the higher valence edge in CdS"}, "standard_errors": {}, "definitions": {"valence_offset_eV": "The film's valence edge less the substrate's.", "conduction_offset_eV": "The film's conduction edge less the substrate's.", "work_of_separation_J_per_m2": "The energy to part the interface into two relaxed slabs, with the film still strained.", "shortest_distance_across_A": "The shortest distance between an atom of the substrate and one of the film.", "interface_dipole_eV": "How far joining raises the film's levels against the substrate's, from where a common vacuum level puts them."}, "search": ["the learned potential PET-MAD, with D3's dispersion, relaxed 32 placings of 2 pairs of endings, and has a work of separation of 1.09 J/m² for this one", "CdS(111)A is made neutral by a partly filled outer plane, and ends, before relaxing and in 4 cells of its face, in Cd₃, S₄ at 0.8 Å", "Al₂O₃ ends, before relaxing and in one cell of its face, in Al, O₃ at 0.8 Å, Al at 1.7 Å, Al at 2.2 Å"], "other_endings": ["in the same DFT with CdS ending in S, Cd₄ at 2.5 Å, which ranks 0.63 J/m² behind: valence offset −0.48 eV, conduction offset +5.60 eV, dipole +0.62 eV and work of separation 0.53 J/m², with a bare ionisation energy of 6.64 eV for CdS and Al–S nearest across (its joined cell's furthest atom, of S, moved 2.63 Å; less sure, for a rearranged joined cell and a rearranged bare slab)"], "bonding": "shortest distance across 2.33 Å (O–Cd, the film's atom first); contacts within 1.17 times their covalent radii and 0.7 Å of both atoms' shortest: O–Cd 5.0 per nm² at 2.33–2.42 Å, Al–S 5.0 per nm² at 2.36–2.46 Å, Al–Cd 1.7 per nm² at 3.09 Å", "structure": {"cell_A": [[8.29, 0.0, 0.0], [-4.145, 7.179, 0.0], [0.0, 0.0, 53.76]], "symbols": "Cd S S S S Cd Cd Cd Cd S S S S Cd Cd Cd Cd S S S S Cd Cd Cd Cd S S S S Cd Cd Cd Cd S S S S Cd Cd Cd Cd S S S S Cd Cd Cd Cd S S S S Cd Cd Cd Al O O O Al Al O O O Al Al O O O Al Al O O O Al Al O O O Al Al O O O Al Al O O O Al Al O O O Al Al O O O Al Al O O O Al Al O O O Al Al O O O Al Al O O O Al Al O O O Al Al O O O Al Al O O O Al Al O O O Al Al O O O Al Al O O O Al Al O O O Al Al O O O Al Al O O O Al Al O O O Al Al O O O Al", "substrate_atoms": 56, "positions_from_the_learned_potential_A": [[2.06, 1.18, 7.26], [2.07, 5.98, 8.07], [4.05, 2.34, 8.23], [-2.07, 6.07, 8.24], [0.08, 2.34, 8.24], [3.97, 7.08, 9.19], [6.21, 3.58, 8.87], [0.17, 7.08, 9.18], [2.07, 3.78, 9.18], [4.14, 7.18, 11.69], [6.22, 3.59, 11.49], [0.0, 7.18, 11.69], [2.07, 3.59, 11.69], [2.07, 1.2, 12.47], [-0.0, 4.79, 12.47], [6.22, 1.2, 12.47], [4.15, 4.79, 12.47], [2.07, 1.2, 15.01], [-0.0, 4.79, 15.01], [6.22, 1.2, 15.01], [4.15, 4.79, 15.01], [4.15, 2.39, 15.85], [2.07, 5.98, 15.85], [-0.0, 2.39, 15.85], [-2.07, 5.98, 15.85], [4.15, 2.39, 18.39], [2.07, 5.98, 18.39], [-0.0, 2.39, 18.39], [-2.07, 5.98, 18.39], [-2.07, 3.59, 19.24], [-0.0, 0.0, 19.24], [2.07, 3.59, 19.24], [4.15, 0.0, 19.24], [-2.07, 3.59, 21.78], [-0.0, 0.0, 21.78], [2.07, 3.59, 21.78], [4.15, 0.0, 21.78], [0.0, 4.79, 22.62], [2.07, 1.2, 22.62], [4.15, 4.79, 22.62], [6.22, 1.2, 22.62], [-0.08, 4.91, 25.17], [2.04, 1.14, 25.2], [4.08, 4.6, 25.14], [6.39, 1.19, 25.15], [2.09, 5.94, 25.98], [4.22, 2.18, 25.85], [-2.28, 5.93, 26.01], [0.1, 2.54, 25.97], [2.46, 6.26, 28.39], [4.31, 1.85, 28.48], [-2.41, 5.67, 28.54], [0.51, 3.22, 28.5], [6.39, 3.13, 29.0], [0.05, 5.96, 28.99], [3.12, 3.97, 29.18], [0.61, 3.61, 46.5], [0.65, 5.3, 46.33], [-0.87, 2.8, 46.33], [-2.09, 5.12, 46.33], [-0.77, 6.0, 45.46], [1.99, 1.22, 45.19], [0.52, 6.75, 44.19], [-2.06, 6.74, 44.19], [-0.77, 4.51, 44.19], [0.61, 3.61, 43.32], [-0.77, 6.0, 42.86], [-0.66, 2.88, 42.02], [1.88, 2.88, 42.02], [0.61, 5.07, 42.02], [6.14, 3.61, 41.19], [0.61, 3.61, 40.7], [-0.88, 4.34, 39.87], [0.72, 1.95, 39.87], [-2.15, 6.93, 39.87], [-0.77, 6.0, 39.04], [1.99, 6.0, 38.55], [-2.04, 5.27, 37.72], [0.5, 5.27, 37.72], [3.37, 0.29, 37.72], [0.61, 3.61, 36.89], [-0.77, 6.0, 36.39], [1.88, 4.34, 35.56], [-0.66, 4.34, 35.56], [0.61, 2.14, 35.56], [6.14, 3.61, 34.73], [0.6, 3.61, 34.23], [0.71, 5.27, 33.37], [-0.89, 2.86, 33.4], [-2.15, 5.08, 33.4], [-0.77, 6.01, 32.43], [2.02, 6.01, 32.09], [0.58, 6.75, 31.17], [-2.02, 6.82, 31.33], [-0.8, 4.47, 31.25], [0.59, 3.5, 30.82], [4.76, 6.0, 46.5], [0.65, 0.51, 46.33], [3.28, 5.2, 46.33], [6.2, 0.34, 46.33], [7.52, 1.22, 45.46], [6.14, 3.61, 45.19], [0.52, 1.96, 44.19], [6.23, 1.96, 44.19], [3.38, 6.91, 44.19], [4.76, 6.0, 43.32], [7.52, 1.22, 42.86], [3.49, 5.27, 42.02], [-2.26, 5.27, 42.02], [0.61, 0.29, 42.02], [1.99, 6.0, 41.19], [4.76, 6.0, 40.7], [3.26, 6.74, 39.87], [4.87, 4.34, 39.87], [6.14, 2.14, 39.87], [7.52, 1.22, 39.04], [1.99, 1.22, 38.55], [6.25, 0.48, 37.72], [0.5, 0.48, 37.72], [-0.77, 2.68, 37.72], [4.76, 6.0, 36.89], [7.52, 1.22, 36.39], [-2.26, 6.74, 35.56], [3.49, 6.73, 35.56], [4.76, 4.54, 35.56], [1.99, 6.0, 34.71], [4.76, 6.01, 34.24], [0.72, 0.48, 33.45], [3.26, 5.25, 33.4], [6.14, 0.31, 33.36], [7.54, 1.19, 32.41], [2.0, 1.21, 32.19], [0.57, 1.89, 31.35], [6.21, 2.07, 31.17], [3.39, 6.85, 31.28], [-3.44, 6.07, 30.72], [4.76, 1.22, 46.5], [4.8, 2.9, 46.33], [3.28, 0.41, 46.33], [2.05, 2.73, 46.33], [3.38, 3.61, 45.46], [1.99, 6.0, 45.19], [4.66, 4.36, 44.19], [2.08, 4.35, 44.19], [3.38, 2.12, 44.19], [4.76, 1.22, 43.32], [3.37, 3.61, 42.86], [3.49, 0.48, 42.02], [6.03, 0.48, 42.02], [4.76, 2.68, 42.02], [1.99, 1.22, 41.19], [4.76, 1.22, 40.7], [3.26, 1.95, 39.87], [0.72, 6.73, 39.87], [1.99, 4.54, 39.87], [3.38, 3.61, 39.04], [6.14, 3.61, 38.55], [2.11, 2.88, 37.72], [4.64, 2.88, 37.72], [3.37, 5.07, 37.72], [4.76, 1.22, 36.89], [3.38, 3.61, 36.39], [6.03, 1.95, 35.56], [3.49, 1.95, 35.56], [0.61, 6.93, 35.56], [1.99, 1.21, 34.74], [4.76, 1.22, 34.24], [4.86, 2.89, 33.4], [3.29, 0.47, 33.43], [2.01, 2.71, 33.44], [3.37, 3.62, 32.47], [6.12, 3.63, 32.15], [4.7, 4.37, 31.2], [2.05, 4.38, 31.23], [3.32, 2.13, 31.34], [4.71, 1.27, 30.77]], "relaxed_positions_A": [[2.06, 1.18, 7.26], [2.07, 5.98, 8.07], [4.05, 2.34, 8.23], [-2.07, 6.07, 8.24], [0.08, 2.34, 8.24], [3.97, 7.08, 9.19], [6.21, 3.58, 8.87], [0.17, 7.08, 9.18], [2.07, 3.78, 9.18], [4.14, 7.18, 11.69], [6.22, 3.59, 11.49], [0.0, 7.18, 11.69], [2.07, 3.59, 11.69], [2.07, 1.2, 12.47], [0.0, 4.79, 12.47], [6.22, 1.2, 12.47], [4.15, 4.79, 12.47], [2.07, 1.2, 15.01], [0.0, 4.79, 15.01], [6.22, 1.2, 15.01], [4.15, 4.79, 15.01], [4.15, 2.39, 15.85], [2.07, 5.98, 15.85], [0.0, 2.39, 15.85], [-2.07, 5.98, 15.85], [4.15, 2.39, 18.39], [2.07, 5.98, 18.39], [0.0, 2.39, 18.39], [-2.07, 5.98, 18.39], [-2.07, 3.59, 19.24], [0.0, 0.0, 19.24], [2.07, 3.59, 19.24], [4.15, 0.0, 19.24], [-2.07, 3.59, 21.78], [0.0, 0.0, 21.78], [2.07, 3.59, 21.78], [4.15, 0.0, 21.78], [0.0, 4.79, 22.62], [2.07, 1.2, 22.62], [4.15, 4.79, 22.62], [6.22, 1.2, 22.62], [-0.09, 4.88, 25.15], [2.05, 1.14, 25.18], [4.08, 4.58, 25.13], [6.4, 1.18, 25.14], [2.08, 5.92, 25.98], [4.24, 2.16, 25.9], [-2.28, 5.93, 26.01], [0.1, 2.51, 26.03], [2.43, 6.27, 28.39], [4.32, 1.88, 28.49], [-2.43, 5.77, 28.53], [0.48, 3.19, 28.52], [6.34, 3.25, 29.09], [0.03, 5.98, 29.03], [3.09, 3.98, 29.19], [0.61, 3.62, 46.52], [0.65, 5.3, 46.34], [-0.87, 2.81, 46.34], [-2.09, 5.13, 46.34], [-0.77, 6.01, 45.47], [1.99, 1.22, 45.21], [0.52, 6.76, 44.21], [-2.06, 6.75, 44.21], [-0.77, 4.52, 44.21], [0.61, 3.61, 43.34], [-0.77, 6.01, 42.88], [-0.66, 2.88, 42.04], [1.88, 2.88, 42.04], [0.61, 5.08, 42.04], [6.14, 3.61, 41.21], [0.61, 3.61, 40.71], [-0.88, 4.35, 39.89], [0.72, 1.95, 39.88], [-2.15, 6.94, 39.88], [-0.77, 6.01, 39.05], [1.99, 6.01, 38.56], [-2.04, 5.27, 37.73], [0.5, 5.28, 37.73], [3.37, 0.29, 37.73], [0.61, 3.61, 36.9], [-0.77, 6.01, 36.41], [1.88, 4.35, 35.58], [-0.66, 4.35, 35.58], [0.61, 2.15, 35.58], [6.14, 3.61, 34.76], [0.61, 3.61, 34.26], [0.71, 5.28, 33.38], [-0.89, 2.87, 33.41], [-2.15, 5.09, 33.41], [-0.77, 6.02, 32.45], [2.02, 6.02, 32.12], [0.58, 6.75, 31.19], [-2.02, 6.83, 31.34], [-0.81, 4.47, 31.24], [0.59, 3.5, 30.86], [4.76, 6.01, 46.52], [0.65, 0.51, 46.34], [3.28, 5.2, 46.34], [6.2, 0.34, 46.34], [7.52, 1.22, 45.47], [6.14, 3.61, 45.21], [0.52, 1.97, 44.21], [6.23, 1.96, 44.21], [3.38, 6.91, 44.21], [4.76, 6.01, 43.34], [7.52, 1.22, 42.88], [3.49, 5.27, 42.04], [-2.26, 5.28, 42.04], [0.61, 0.29, 42.04], [1.99, 6.01, 41.21], [4.76, 6.01, 40.71], [3.26, 6.74, 39.89], [4.87, 4.35, 39.88], [6.14, 2.15, 39.88], [7.52, 1.22, 39.05], [1.99, 1.22, 38.56], [6.25, 0.49, 37.73], [0.5, 0.49, 37.73], [-0.77, 2.69, 37.73], [4.76, 6.01, 36.9], [7.52, 1.22, 36.41], [-2.26, 6.74, 35.58], [3.49, 6.74, 35.58], [4.76, 4.54, 35.58], [1.99, 6.0, 34.74], [4.76, 6.01, 34.26], [0.72, 0.49, 33.46], [3.26, 5.26, 33.41], [6.13, 0.32, 33.38], [7.54, 1.19, 32.43], [2.0, 1.22, 32.21], [0.57, 1.88, 31.36], [6.21, 2.08, 31.2], [3.38, 6.86, 31.29], [-3.45, 6.09, 30.75], [4.76, 1.22, 46.52], [4.8, 2.91, 46.34], [3.28, 0.41, 46.34], [2.05, 2.74, 46.34], [3.37, 3.61, 45.47], [1.99, 6.01, 45.21], [4.66, 4.36, 44.21], [2.08, 4.35, 44.21], [3.38, 2.13, 44.21], [4.76, 1.22, 43.34], [3.37, 3.61, 42.88], [3.49, 0.49, 42.04], [6.03, 0.49, 42.04], [4.76, 2.69, 42.04], [1.99, 1.22, 41.21], [4.76, 1.22, 40.71], [3.26, 1.96, 39.89], [0.72, 6.74, 39.88], [1.99, 4.54, 39.88], [3.37, 3.61, 39.05], [6.14, 3.61, 38.56], [2.11, 2.88, 37.73], [4.64, 2.88, 37.73], [3.37, 5.08, 37.73], [4.76, 1.22, 36.9], [3.37, 3.61, 36.41], [6.03, 1.96, 35.58], [3.49, 1.95, 35.58], [0.61, 6.94, 35.58], [1.99, 1.22, 34.77], [4.76, 1.23, 34.26], [4.86, 2.9, 33.41], [3.29, 0.48, 33.43], [2.0, 2.71, 33.45], [3.37, 3.62, 32.48], [6.12, 3.64, 32.18], [4.71, 4.38, 31.2], [2.05, 4.39, 31.23], [3.31, 2.13, 31.34], [4.71, 1.28, 30.81]], "largest_force_eV_per_A": 0.06}, "notes_on_the_results": {"warnings": ["CdS's bare levels, and so the dipole, are those of its partly filled plane, and may be far from a real surface's. So may the line-up, where the crystals hardly bond.", "The joined cell has rearranged, moving an atom of Cd in CdS by 1.3 Å, and another search could end elsewhere."]}, "run_times": ["structure search with the learned potential PET-MAD and D3 (176 atoms): 341 s on 16 vCPUs (Intel Xeon).", "r²SCAN+rVV10 potentials and edges of a bulk crystal in our DFT code, 2 runs (2 to 10 atoms): 8 to 13 s each on 16 vCPUs (AMD EPYC, Intel Xeon).", "HSE06 band edges of a bulk crystal in our DFT code, 2 runs (2 to 10 atoms): 7 to 20 s each on 16 vCPUs (Intel Xeon).", "r²SCAN+rVV10 relaxation of a slab in our DFT code, 5 runs (56 to 176 atoms): 22 to 718 s each on 16 vCPUs (AMD EPYC, Intel Xeon).", "r²SCAN+rVV10 single point of a slab in our DFT code, 5 runs (56 to 176 atoms): 65 to 465 s each on 16 vCPUs (AMD EPYC)."]}